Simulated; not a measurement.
{"property": "migration barrier, by several methods", "host": "GaSb", "host_structure": "zinc-blende", "defect": "interstitial B", "charge": 1, "unpaired_electrons": 0, "definition": "The highest point of the lowest path that was found on which the guest can travel without end in at least one direction, counted from the defect's lowest form (a form is a relaxed local minimum), at a fixed charge and spin. As for diffusion in equilibrium, the path needn't pass through that form, though a guest that starts there has to get out of it first. The guest may take a host atom's site while that atom stays beside it (within 3.3 Å for the lowest form, unless the path has a lower one, and about 4.7 Å on the way, or 0.3 Å more in the larger cell). It leaves out the energy to form the defect, and any trapping at others. That path is r²SCAN's, for travel in all three dimensions, to within about 0.05 eV. A rough first look in r²SCAN tried the charges +3, +1 and −1, and set aside +3, for which it had no lowest form that held its carriers. This one was taken as the lowest of the rest over part of the gap. It needn't be the stable one at a given Fermi level.", "in_every_method": "The structures are r²SCAN's, in fixed supercells on the host's r²SCAN lattice, and the other methods' values are at those. A method shares the doubts of those that it builds on. There is no zero-point, thermal or spin–orbit term, and the two functionals have no added dispersion term. The values are for supercells with no spin polarisation, and a state with opposite moments on two parts of the defect can be lower. A charged cell has a uniform background, and no correction, which would nearly cancel in a barrier.", "check_against_measurements": "The measured barriers were of guests and vacancies, mostly in silicon, all under 2.1 eV, and none of a halogen. RPA+ and CCSD(T) came no nearer than r²SCAN. The search can miss a lower form or path, which no later method would mend, and a measured barrier can include trapping or be along a harder direction.", "methods": [{"method": "r²SCAN", "program": "dft", "how": "Plane-wave PAW DFT, on the host's r²SCAN lattice, with the supercell fixed and all atoms free. Forms were relaxed from many starts and joined by climbing-image elastic bands, in r²SCAN at 420 eV, in 64 sites with 2×2×2 k-points. The search then went on from its low forms and hops in 128 sites with one mean-value k-point. In all it took 95 relaxations and 64 bands in r²SCAN. r²SCAN's barrier is from single points on the deciding structures, at 520 eV with 2×2×2 k-points. Those runs were made earlier, and aren't among the times below.", "known_error": "It missed 20 measured barriers in covalent semiconductors by 0.11 eV on average (at worst 0.75 too low).", "barrier_eV": 0.76}, {"method": "HSE06", "program": "dft", "how": "r²SCAN's value, plus the change from r²SCAN to HSE06 in self-consistent single points, in 64 sites at 520 eV with 2×2×2 k-points.", "known_error": "It missed 20 measured barriers in covalent semiconductors by 0.14 eV on average (at worst 0.76 too low).", "barrier_eV": 0.9}, {"method": "RPA+ on r²SCAN's orbitals", "program": "dft", "how": "r²SCAN's value, plus the change from r²SCAN to exact exchange with random-phase correlation and a local short-range correction, evaluated once on r²SCAN's orbitals. That is for the whole cell of 64 sites at 500 eV, without the cores' correlation, at the one k-point (½, ½, 0).", "known_error": "It missed 19 measured barriers in covalent semiconductors by 0.11 eV on average (at worst 0.78 too low). Another k-point moved its change by up to 0.24 eV in a test with a small gap, and by 0.03 or less in four others.", "barrier_eV": 0.73, "each_run_with_its_scf": ["43.2 minutes on 32 vCPUs, with 29 GiB", "45.9 minutes on 32 vCPUs, with 29 GiB"]}, {"method": "RPA+ on HSE06's orbitals", "program": "dft", "how": "HSE06's value, plus the change from HSE06 to exact exchange with random-phase correlation and a local short-range correction, evaluated once on HSE06's orbitals. That is for the whole cell of 64 sites at 500 eV, without the cores' correlation, at the one k-point (½, ½, 0).", "known_error": "It missed 20 measured barriers in covalent semiconductors by 0.11 eV on average (at worst 0.77 too low). Other k-points moved its change by up to 0.05 eV in five hops in Si and Ge.", "barrier_eV": 0.73, "each_run_with_its_scf": ["47.6 minutes on 32 vCPUs, with 37 GiB", "55.8 minutes on 32 vCPUs, with 37 GiB"]}, {"method": "CCSD(T) embedded in RPA+", "program": "dft", "how": "The value in RPA+ on HSE06's orbitals, plus the change when coupled cluster with singles, doubles and perturbative triples replaces it for a region around the defect, in the same cell and at the same k-point. It keeps about 8 to 11 virtual natural orbitals for each occupied one, with an MP2 correction for more. The rest of the crystal stays in RPA+.", "known_error": "It missed 20 measured barriers in covalent semiconductors by 0.11 eV on average (at worst 0.73 too low). A larger region or more virtual orbitals moved it by up to 0.03 eV in five simple closed-shell hops.", "why_null": "It wasn't run, since a region of whole shells, with all the nearest neighbours of the atoms that change, would have over about 48 occupied orbitals, the limit that was set for these machines' memory.", "barrier_eV": null}], "structures": {"about": "r²SCAN's places in the smaller cell, in Å, of the atoms near the change, at the minimum and then at the saddle, where like atoms are paired by nearness. The saddle needn't lie beside the minimum, so the arrows needn't show a single hop, and an atom's periodic image may be nearer to the guest than the place that is shown.", "unit_cell_ang": [[6.132, 0.0, 0.0], [0.0, 6.132, 0.0], [0.0, 0.0, 6.132]], "supercell_ang": [[0.0, 0.0, 12.265], [12.265, 0.0, 0.0], [0.0, 12.265, 0.0]], "atoms": ["B 0.00 0.00 0.00 → -0.93 -0.46 -0.17", "Ga -1.12 1.13 1.12 → -0.14 1.11 0.62", "Sb -1.68 -1.15 -1.15 → -2.17 -1.62 -1.42", "Sb -2.53 2.54 2.53 → -1.97 2.13 2.11", "Sb 1.15 1.68 -1.14 → 1.35 2.12 -1.22", "Sb 1.15 -1.14 1.68 → 1.05 -1.14 1.80", "Ga -0.33 3.64 3.64 → -0.34 3.56 3.57", "Ga -0.31 -2.73 -2.73 → -0.28 -2.87 -2.83", "Ga -3.63 3.64 0.33 → -3.46 3.50 0.38", "Ga -3.63 0.34 3.63 → -3.44 0.36 3.47", "Ga -3.35 -2.64 0.38 → -3.58 -2.87 0.47", "Ga -3.35 0.38 -2.64 → -3.48 0.35 -2.72"]}, "run_times": ["r²SCAN single point, in the DFT code, 2 runs (65 atoms): 20 to 35 s each on 16 vCPUs (AMD EPYC).", "HSE06 single point, in the DFT code, 2 runs (65 atoms): 226 to 280 s each on 16 vCPUs (AMD EPYC).", "RPA+ single point on r²SCAN's orbitals, in the DFT code, 2 runs (65 atoms): 2,594 to 2,754 s each on 32 vCPUs (AMD EPYC).", "RPA+ single point on HSE06's orbitals, in the DFT code, 2 runs (65 atoms): 2,857 to 3,348 s each on 32 vCPUs (AMD EPYC)."]}